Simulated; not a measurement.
{"series": "Competing phases: a (001) superlattice of rutile TiO₂ and another oxide, with 1 and 3 planes of cations in turn, stress-free", "what_changes": "that oxide", "about": "These values are gathered from the members' own records, and the series may have further members that aren't given here. A pair of members is compared in the methods that have both. The methods disagree on it if two put it in opposite orders, each by more than any stated margin, and it's otherwise too close to tell if one is within that margin. Signs are counted likewise. A percentage is null where the mean size is within the margin. Agreement between methods doesn't show that they're right.", "quantities": [{"quantity": "its energy over the compounds into which it could split, in meV per formula unit", "methods_and_checks": ["DFT in VASP at 0 K, in small ordered cells, from structures that the learned potential PET-MAD proposed. Each functional has its own relaxations, but for HSE06, which is on the r²SCAN+rVV10 structures. For such cells it has no check against measurements."], "members": [{"member": "GeO₂", "r²SCAN+rVV10": 76.8, "PBEsol": 72.7, "LDA": 78.4, "HSE06": 77.0}, {"member": "SnO₂", "r²SCAN+rVV10": 67.0, "PBEsol": 70.6, "LDA": 75.4, "HSE06": 68.2}], "agreement": {"margin": 1.5, "all methods": {"on_each_member's_sign": {"agree": 2, "disagree": 0}, "on_each_pair's_order": {"agree": 1, "disagree": 0}}, "PBEsol against r²SCAN+rVV10": {"on_each_member's_sign": {"agree": 2, "disagree": 0}, "on_each_pair's_order": {"agree": 1, "disagree": 0}, "mean_difference": -0.25, "mean_absolute_difference_as_percent_of_the_mean_size": 5.4, "mean_absolute_difference_in_changes_between_members_as_percent_of_their_mean_size": 78.6}, "LDA against r²SCAN+rVV10": {"on_each_member's_sign": {"agree": 2, "disagree": 0}, "on_each_pair's_order": {"agree": 1, "disagree": 0}, "mean_difference": 5.0, "mean_absolute_difference_as_percent_of_the_mean_size": 7.0, "mean_absolute_difference_in_changes_between_members_as_percent_of_their_mean_size": 69.4}, "HSE06 against r²SCAN+rVV10": {"on_each_member's_sign": {"agree": 2, "disagree": 0}, "on_each_pair's_order": {"agree": 1, "disagree": 0}, "mean_difference": 0.7, "mean_absolute_difference_as_percent_of_the_mean_size": 1.0, "mean_absolute_difference_in_changes_between_members_as_percent_of_their_mean_size": 10.2}}}]}